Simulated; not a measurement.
{"material": "P4₂/mnm MnF₂(101) on I4₁/amd ZrSiO₄(110)", "family": "junctions of semiconductors and insulators", "design": {"substrate": "ZrSiO4", "film": "MnF2", "fit": 1}, "method": "One abrupt interface between two stoichiometric slabs in vacuum, at 0 K, with the film strained to the substrate. Indices are on the axes of each space group's standard setting. Each crystal was relaxed beforehand in r²SCAN+rVV10 in VASP. The learned potential PET-MAD ranked its faces and endings, and with D3 chose the arrangement, and but for magnetic metals and some other magnets set the film's thinning and inner displacements and each slab's far face, which DFT holds as they are. r²SCAN+rVV10 in our DFT code (PAW, 480 eV, dipole correction) relaxed up to 6 Å on each side of the interface, and the same atoms of each slab alone, for up to three pairs of endings. The values are those of the pair with the highest work of separation less the cost of its two cuts, which is the potential's less what the bare slabs gain in DFT. Band edges are those of the unstrained bulk crystals in HSE06, plus any spin–orbit shift from r²SCAN in VASP, lined up by the atoms' potentials in each slab's middle, and followed to the interface along any field there.", "check_against_measurements": {"summary": "The valence offsets were compared with published measurements on 103 pairs, whatever face was measured, and the conduction offsets on 40, many of them derived from measured gaps. They were 0.91 and 0.93 eV off (root mean square). Half of the valence offsets were within 0.38 eV, but 19 missed by over 1 eV, and the worst by 3.9 eV. Sorted afterwards, those with a face that is said to be made neutral by a partly filled plane, or with a warning of a field, did no better than predicting no change, and those with a gap of over 6 eV were about 1.2 eV off. The work and the dipole are unchecked. About a fifth of the library was added after this comparison: most of its magnets, ordered alloys and semimetals, every crystal of over 24 atoms, and those with Pr, Nd or a noble gas.", "properties": {"valence offset": {"bar": "missed, with a mean error in a change of 0.92 eV, against a bar of 0.35 and 1.76 for predicting no change", "least_change_taken_as_resolved": "0.95 eV"}, "conduction offset": {"bar": "missed, with a mean error in a change of 0.70 eV, against a bar of 0.35 and 1.42 for predicting no change", "least_change_taken_as_resolved": "0.95 eV"}}}, "warnings": ["HSE06 can miss a magnet's gap by over 1 eV. It makes those of iron(III)'s and chromium(III)'s oxides too wide, and those of manganese(II)'s compounds too narrow.", "Nothing tests how far the two crystals would react in time, or whether this interface could be grown. Other faces, endings or oxygen contents can give very different values."], "caution": "Some of these results are doubtful; see the notes after them.", "substrate": {"formula": "ZrSiO4", "space_group": "I4_1/amd", "lattice_lengths_A": [6.605, 6.605, 5.99], "face": "(110)", "cells_in_the_ending": 1, "outer_planes_before_relaxing": "O₂, ZrSi at 0.9 Å, O₂ at 1.7 Å, O₂ at 2.3 Å", "on_the_relaxed_bare_face": "each element's outermost atom lies at a depth of 0.0 Å for O, 0.8 Å for Si and 1.0 Å for Zr", "hse06_gap_eV": 6.49, "r2scan_rvv10_gap_without_spin_orbit_coupling_eV": 5.27, "spin_orbit_coupling_included": true, "bare_ionisation_energy_eV": 9.27, "bare_electron_affinity_eV": 2.78}, "film": {"formula": "MnF2", "space_group": "P4_2/mnm", "lattice_lengths_A": [4.835, 4.835, 3.29], "face": "(101)", "cells_in_the_ending": 1, "outer_planes_before_relaxing": "F₂, Mn₂ at 0.8 Å, F₂ at 1.7 Å, F₂ at 2.7 Å", "on_the_relaxed_bare_face": "each element's outermost atom lies at a depth of 0.0 Å for F and 0.8 Å for Mn", "space_group_note": "The group is that without the spins. The cell was relaxed in a magnetic order of lower symmetry.", "note": "The lattice lengths are the unstrained crystal's, and the bare levels the strained film's.", "hse06_gap_eV": 4.82, "r2scan_rvv10_gap_without_spin_orbit_coupling_eV": 2.88, "spin_orbit_coupling_included": false, "bare_ionisation_energy_eV": 7.1, "bare_electron_affinity_eV": 2.28}, "fit": "2 cells of MnF₂(101) on 2 of ZrSiO₄(110), with [10-1] along [001], in 56.0 Å² and 180 atoms; the film is strained by +2.4% and −3.4% in the plane and +0.5% along its normal", "values": {"valence_offset_eV": 0.84, "conduction_offset_eV": -0.83, "work_of_separation_J_per_m2": 1.4, "shortest_distance_across_A": 1.97, "interface_dipole_eV": -1.33, "alignment": "straddling (type I), with the lower conduction edge in MnF₂ and the higher valence edge in MnF₂"}, "standard_errors": {}, "definitions": {"valence_offset_eV": "The film's valence edge less the substrate's.", "conduction_offset_eV": "The film's conduction edge less the substrate's.", "work_of_separation_J_per_m2": "The energy to part the interface into two relaxed slabs, with the film still strained.", "shortest_distance_across_A": "The shortest distance between an atom of the substrate and one of the film.", "interface_dipole_eV": "How far joining raises the film's levels against the substrate's, from where a common vacuum level puts them."}, "search": ["the learned potential PET-MAD, with D3's dispersion, relaxed 32 placings, and has a work of separation of 1.03 J/m² for this one", "ZrSiO₄ ends, before relaxing and in one cell of its face, in O₂, ZrSi at 0.9 Å, O₂ at 1.7 Å, O₂ at 2.3 Å", "MnF₂ ends, before relaxing and in one cell of its face, in F₂, Mn₂ at 0.8 Å, F₂ at 1.7 Å, F₂ at 2.7 Å", "the potential has no spin, and was given Zn in place of Mn", "in the search, magnetic MnF₂ kept its bulk's structure throughout"], "other_endings": [], "bonding": "shortest distance across 1.97 Å (Mn–O, the film's atom first); contacts within 1.17 times their covalent radii and 0.7 Å of both atoms' shortest: Mn–O 5.4 per nm² at 1.97–2.19 Å, F–Zr 7.1 per nm² at 2.10–2.28 Å", "magnetism": ["bulk MnF₂ is antiferromagnetic, with 4.6 µB on Mn, which came lowest from 7 collinear starts in VASP's r²SCAN before it was relaxed, by 15 meV for each magnetic atom; longer and non-collinear orders weren't tried, and the real crystal's may differ", "in our DFT code's spheres, which differ from VASP's, its magnetic atoms nearest the interface have 4.0 µB on Mn, against 4.1 µB on Mn at the bare face; inside the slab they have 4.2 µB on Mn", "MnF₂'s cells are counted as magnetic ones, and its slab's moments needn't cancel", "with spins started as in the bulk, the joined cell has 0.0 µB, and its parts 0.0"], "moments_of_the_structures_atoms_bohr_magnetons": [0.0, 0.0, -0.0, -0.0, -0.0, -0.0, 0.0, 0.0, -0.0, -0.0, 0.0, 0.0, 0.0, -0.0, -0.0, -0.0, -0.0, -0.0, 0.0, 0.0, -0.0, -0.0, 0.0, 0.0, 0.0, 0.0, -0.0, 0.0, 0.0, -0.0, -0.0, 0.0, 0.0, -0.0, -0.0, 0.0, 0.0, 0.0, -0.0, 0.0, 0.0, -0.0, -0.0, -0.0, 0.0, -0.0, 0.02, -0.03, 0.0, 0.0, -0.0, 0.0, -0.0, -0.0, -0.0, 0.0, -0.0, -0.0, 0.0, 0.0, 0.0, -0.0, -0.0, 0.0, -0.0, -0.0, 0.0, 0.0, -0.0, -0.0, 0.0, 0.0, -0.0, 0.0, 0.0, 0.0, 0.0, -0.0, -0.0, 0.0, -0.0, -0.0, -0.0, 0.0, -0.0, -0.0, 0.0, 0.0, -0.0, 0.0, -0.0, 0.0, 0.0, 0.0, -0.03, 0.03, 0.0, -0.0, 4.16, -4.16, -0.03, 0.03, -0.03, 0.03, 4.18, -4.18, -0.03, 0.03, -0.03, 0.03, 4.18, -4.18, -0.03, 0.03, -0.03, 0.03, 4.18, -4.18, -0.03, 0.03, -0.03, 0.03, 4.18, -4.18, -0.03, 0.02, -0.03, 0.03, 4.19, -4.17, -0.03, 0.02, -0.04, 0.02, 4.03, -4.02, 0.04, -0.01, 0.0, -0.0, 4.16, -4.16, -0.03, 0.03, -0.03, 0.03, 4.18, -4.18, -0.03, 0.03, -0.03, 0.03, 4.18, -4.18, -0.03, 0.03, -0.03, 0.03, 4.18, -4.18, -0.03, 0.03, -0.03, 0.03, 4.18, -4.18, -0.03, 0.02, -0.03, 0.02, 4.21, -4.2, -0.03, 0.02, -0.03, 0.01, 4.03, -4.03, -0.04, 0.02], "structure": {"cell_A": [[3.233, 5.042, 0.0], [-7.864, 5.042, 0.0], [0.0, 0.0, 50.4]], "symbols": "O O Zr Si O O O O Zr Si O O O O Zr Si O O O O Zr Si O O O O Zr Si O O O O Zr Si O O O O Zr Si O O O O Zr Si O O O O Zr Si O O O O Zr Si O O O O Zr Si O O O O Zr Si O O O O Zr Si O O O O Zr Si O O O O Zr Si O O O O Zr Si O O F F Mn Mn F F F F Mn Mn F F F F Mn Mn F F F F Mn Mn F F F F Mn Mn F F F F Mn Mn F F F F Mn Mn F F F F Mn Mn F F F F Mn Mn F F F F Mn Mn F F F F Mn Mn F F F F Mn Mn F F F F Mn Mn F F F F Mn Mn F F", "substrate_atoms": 96, "positions_from_the_learned_potential_A": [[-3.67, 6.14, 6.57], [-0.95, 3.94, 6.56], [0.46, 5.04, 7.6], [-1.16, 2.52, 7.36], [-4.83, 7.28, 8.3], [0.18, 2.82, 8.32], [-6.54, 5.46, 9.0], [1.9, 4.63, 9.01], [1.62, 2.52, 9.83], [-2.32, 5.04, 9.86], [-0.14, 1.36, 10.72], [-4.49, 8.72, 10.71], [0.6, 3.68, 11.31], [-5.23, 6.41, 11.31], [-1.16, 2.52, 12.18], [0.46, 5.04, 12.18], [-0.85, 4.6, 13.04], [-3.79, 5.48, 13.04], [-4.94, 8.0, 13.65], [0.31, 2.08, 13.65], [-2.32, 5.04, 14.51], [1.62, 2.52, 14.51], [1.47, 3.89, 15.38], [-6.1, 6.2, 15.38], [-3.33, 6.2, 15.99], [-1.3, 3.89, 15.99], [-5.09, 5.04, 16.85], [-1.16, 2.52, 16.85], [-4.78, 7.12, 17.71], [0.15, 2.96, 17.71], [-6.56, 5.48, 18.32], [1.93, 4.6, 18.32], [1.62, 2.52, 19.18], [-2.32, 5.04, 19.18], [-0.13, 1.35, 20.06], [-4.5, 8.72, 20.06], [0.6, 3.68, 20.63], [-5.22, 6.38, 20.64], [-1.14, 2.52, 21.52], [0.47, 5.04, 21.47], [-0.87, 4.65, 22.31], [-3.78, 5.46, 22.4], [-4.99, 7.81, 22.94], [0.29, 2.28, 23.01], [3.11, 5.02, 23.85], [-6.24, 7.48, 23.99], [2.11, 3.67, 24.97], [-6.72, 6.21, 24.92], [-1.35, 1.09, 6.57], [-3.26, 8.98, 6.56], [-5.09, 5.04, 7.6], [-3.47, 7.56, 7.36], [-2.51, 2.24, 8.3], [-2.13, 7.86, 8.32], [-0.99, 5.46, 9.0], [-3.65, 4.63, 9.01], [-3.93, 2.52, 9.83], [3.23, 5.04, 9.86], [-2.45, 6.4, 10.72], [-2.18, 3.68, 10.71], [-4.95, 3.68, 11.31], [0.32, 6.41, 11.31], [-3.47, 7.56, 12.18], [-5.09, 5.04, 12.18], [-6.39, 4.6, 13.04], [1.76, 5.48, 13.04], [-2.63, 2.96, 13.65], [-2.0, 7.12, 13.65], [-4.63, 10.08, 14.51], [-0.7, 7.56, 14.51], [-4.08, 3.89, 15.38], [-0.55, 6.2, 15.38], [-1.01, 1.15, 15.99], [-3.62, 8.93, 15.99], [0.46, 5.04, 16.85], [-3.47, 7.56, 16.85], [-2.46, 2.08, 17.71], [-2.17, 8.0, 17.71], [-1.01, 5.48, 18.32], [-3.62, 4.6, 18.32], [-0.7, 7.56, 19.18], [-4.63, 10.08, 19.18], [-2.45, 6.4, 20.07], [-2.17, 3.67, 20.04], [-4.98, 3.68, 20.69], [0.36, 6.39, 20.61], [-3.49, 7.57, 21.54], [-5.12, 5.05, 21.55], [-6.43, 4.66, 22.45], [1.73, 5.45, 22.42], [-2.65, 2.86, 22.9], [-2.03, 7.27, 23.05], [-2.24, 5.09, 23.73], [-3.9, 2.56, 23.93], [-3.47, 3.89, 24.8], [-0.82, 6.21, 24.77], [-2.5, 4.89, 43.84], [-0.46, 7.14, 43.84], [-4.57, 7.69, 43.01], [-4.22, 3.91, 43.01], [-2.7, 7.97, 42.18], [-4.74, 5.72, 42.18], [-3.52, 3.29, 41.11], [-1.48, 5.54, 41.11], [-5.59, 6.09, 40.28], [-2.01, 7.36, 40.28], [-3.72, 6.38, 39.45], [-5.76, 4.13, 39.45], [-1.31, 6.74, 38.37], [-2.51, 3.95, 38.37], [-6.61, 4.5, 37.54], [-3.03, 5.76, 37.54], [-4.75, 4.78, 36.71], [-3.55, 7.57, 36.71], [-2.34, 5.14, 35.64], [-3.53, 2.35, 35.64], [-4.4, 7.95, 34.81], [-4.05, 4.16, 34.81], [-2.54, 8.23, 33.98], [-4.58, 5.98, 33.98], [-3.36, 3.55, 32.9], [-1.32, 5.8, 32.9], [-5.43, 6.35, 32.07], [-1.84, 7.61, 32.07], [-3.56, 6.63, 31.24], [-5.6, 4.38, 31.24], [-1.15, 7.0, 30.17], [-2.34, 4.2, 30.17], [-6.45, 4.76, 29.34], [-2.87, 6.02, 29.34], [-4.58, 5.04, 28.51], [-3.39, 7.83, 28.51], [-2.17, 5.4, 27.44], [-3.37, 2.61, 27.44], [-0.31, 5.68, 26.6], [-3.89, 4.42, 26.6], [-2.37, 8.48, 25.77], [-4.41, 6.23, 25.77], [1.43, 2.37, 43.84], [-4.39, 9.66, 43.84], [-0.64, 5.17, 43.01], [-0.29, 1.39, 43.01], [1.23, 5.45, 42.18], [-0.81, 3.2, 42.18], [0.41, 0.77, 41.11], [-5.42, 8.06, 41.11], [-1.66, 3.57, 40.28], [1.92, 4.83, 40.28], [0.21, 3.86, 39.45], [-1.83, 1.61, 39.45], [2.62, 4.22, 38.37], [-6.44, 6.47, 38.37], [-2.68, 1.98, 37.54], [0.9, 3.24, 37.54], [-0.81, 2.26, 36.71], [0.38, 5.05, 36.71], [1.59, 2.62, 35.64], [-7.46, 4.87, 35.64], [-0.47, 5.43, 34.81], [-0.12, 1.64, 34.81], [1.4, 5.71, 33.98], [-0.64, 3.46, 33.98], [0.57, 1.03, 32.9], [-5.25, 8.32, 32.9], [-1.49, 3.83, 32.07], [2.09, 5.09, 32.07], [0.37, 4.11, 31.24], [-1.67, 1.86, 31.24], [2.78, 4.47, 30.17], [-6.27, 6.72, 30.17], [-2.52, 2.23, 29.34], [1.07, 3.49, 29.34], [-0.65, 2.52, 28.51], [0.54, 5.31, 28.51], [1.76, 2.88, 27.44], [-7.3, 5.13, 27.44], [-4.24, 8.2, 26.6], [0.04, 1.9, 26.6], [1.56, 5.96, 25.77], [-0.48, 3.71, 25.77]], "relaxed_positions_A": [[-3.67, 6.14, 6.57], [-0.95, 3.94, 6.56], [0.46, 5.04, 7.6], [-1.16, 2.52, 7.36], [-4.83, 7.28, 8.3], [0.18, 2.82, 8.32], [-6.54, 5.46, 9.0], [1.9, 4.63, 9.01], [1.62, 2.52, 9.83], [-2.32, 5.04, 9.86], [-0.14, 1.36, 10.72], [-4.49, 8.72, 10.71], [0.6, 3.68, 11.31], [-5.23, 6.41, 11.31], [-1.16, 2.52, 12.18], [0.46, 5.04, 12.18], [-0.85, 4.6, 13.04], [-3.79, 5.48, 13.04], [-4.94, 8.0, 13.65], [0.31, 2.08, 13.65], [-2.32, 5.04, 14.51], [1.62, 2.52, 14.51], [1.47, 3.89, 15.38], [-6.1, 6.2, 15.38], [-3.33, 6.2, 15.99], [-1.3, 3.89, 15.99], [-5.09, 5.04, 16.85], [-1.16, 2.52, 16.85], [-4.78, 7.12, 17.71], [0.15, 2.96, 17.71], [-6.56, 5.48, 18.32], [1.93, 4.6, 18.32], [1.62, 2.52, 19.18], [-2.32, 5.04, 19.18], [-0.14, 1.37, 20.05], [-4.49, 8.72, 20.05], [0.6, 3.68, 20.66], [-5.23, 6.41, 20.65], [-1.15, 2.53, 21.53], [0.46, 5.05, 21.52], [-0.85, 4.62, 22.39], [-3.79, 5.49, 22.38], [-4.96, 7.96, 23.0], [0.31, 2.16, 23.02], [3.22, 5.06, 23.86], [-6.26, 7.6, 23.93], [1.71, 3.86, 24.91], [-6.34, 6.32, 24.95], [-1.35, 1.09, 6.57], [-3.26, 8.98, 6.56], [-5.09, 5.04, 7.6], [-3.47, 7.56, 7.36], [-2.51, 2.24, 8.3], [-2.13, 7.86, 8.32], [-0.99, 5.46, 9.0], [-3.65, 4.63, 9.01], [-3.93, 2.52, 9.83], [3.23, 5.04, 9.86], [-2.45, 6.4, 10.72], [-2.18, 3.68, 10.71], [-4.95, 3.68, 11.31], [0.32, 6.41, 11.31], [-3.47, 7.56, 12.18], [-5.09, 5.04, 12.18], [-6.39, 4.6, 13.04], [1.76, 5.48, 13.04], [-2.63, 2.96, 13.65], [-2.0, 7.12, 13.65], [-4.63, 10.08, 14.51], [-0.7, 7.56, 14.51], [-4.08, 3.89, 15.38], [-0.55, 6.2, 15.38], [-1.01, 1.15, 15.99], [-3.62, 8.93, 15.99], [0.46, 5.04, 16.85], [-3.47, 7.56, 16.85], [-2.46, 2.08, 17.71], [-2.17, 8.0, 17.71], [-1.01, 5.48, 18.32], [-3.62, 4.6, 18.32], [-0.7, 7.56, 19.18], [-4.63, 10.08, 19.18], [-2.46, 6.41, 20.05], [-2.17, 3.68, 20.05], [-4.95, 3.68, 20.67], [0.32, 6.41, 20.66], [-3.49, 7.58, 21.52], [-5.1, 5.05, 21.52], [-6.41, 4.65, 22.39], [1.77, 5.47, 22.39], [-2.62, 2.96, 22.97], [-2.02, 7.17, 22.99], [-2.31, 5.08, 23.82], [-3.93, 2.56, 23.85], [-3.98, 3.93, 24.7], [-0.66, 6.23, 24.71], [-2.7, 4.82, 43.77], [-0.66, 7.07, 43.77], [-4.77, 7.62, 42.94], [-4.42, 3.84, 42.94], [-2.9, 7.9, 42.11], [-4.94, 5.65, 42.11], [-3.73, 3.22, 41.04], [-1.69, 5.47, 41.04], [-5.79, 6.03, 40.21], [-2.21, 7.29, 40.21], [-3.93, 6.31, 39.38], [-5.97, 4.06, 39.38], [-1.52, 6.67, 38.3], [-2.71, 3.88, 38.3], [-6.82, 4.43, 37.47], [-3.23, 5.69, 37.47], [-4.95, 4.71, 36.64], [-3.76, 7.51, 36.64], [-2.54, 5.08, 35.57], [-3.73, 2.28, 35.57], [-4.61, 7.88, 34.74], [-4.26, 4.1, 34.74], [-2.74, 8.16, 33.91], [-4.78, 5.91, 33.91], [-3.56, 3.48, 32.84], [-1.52, 5.73, 32.84], [-5.63, 6.28, 32.0], [-2.05, 7.54, 32.0], [-3.76, 6.56, 31.17], [-5.8, 4.32, 31.17], [-1.28, 6.91, 30.12], [-2.6, 4.13, 30.14], [-6.64, 4.68, 29.22], [-3.01, 6.0, 29.3], [-4.76, 5.13, 28.33], [-3.41, 7.78, 28.3], [-2.16, 5.18, 27.62], [-3.61, 2.52, 27.4], [-0.35, 5.52, 26.52], [-3.9, 4.43, 26.6], [-3.46, 8.89, 25.09], [-3.34, 6.24, 25.49], [1.23, 2.3, 43.77], [-4.6, 9.59, 43.77], [-0.84, 5.1, 42.94], [-0.49, 1.32, 42.94], [1.03, 5.38, 42.11], [-1.01, 3.13, 42.11], [0.2, 0.7, 41.04], [-5.62, 8.0, 41.04], [-1.86, 3.51, 40.21], [1.72, 4.77, 40.21], [0.01, 3.79, 39.38], [-2.04, 1.54, 39.38], [2.41, 4.15, 38.3], [-6.64, 6.4, 38.3], [-2.88, 1.91, 37.47], [0.7, 3.17, 37.47], [-1.02, 2.19, 36.64], [0.18, 4.99, 36.64], [1.39, 2.56, 35.57], [-7.67, 4.8, 35.57], [-0.67, 5.36, 34.74], [-0.32, 1.58, 34.74], [1.19, 5.64, 33.91], [-0.85, 3.39, 33.91], [0.37, 0.96, 32.84], [-5.46, 8.25, 32.84], [-1.7, 3.76, 32.0], [1.89, 5.02, 32.0], [0.17, 4.04, 31.17], [-1.87, 1.79, 31.17], [2.62, 4.34, 30.14], [-6.55, 6.63, 30.13], [-2.65, 2.21, 29.22], [0.89, 3.45, 29.32], [-0.79, 2.61, 28.31], [0.59, 5.28, 28.33], [1.76, 2.63, 27.59], [-7.61, 5.03, 27.42], [-4.47, 7.91, 26.44], [0.15, 1.86, 26.55], [2.09, 6.29, 25.2], [-1.41, 3.98, 25.43]], "largest_force_eV_per_A": 0.079}, "notes_on_the_results": {"warnings": ["The joined cell has rearranged, moving an atom of F in MnF₂ by 1.3 Å, and another search could end elsewhere.", "The crystals have begun to react or mix, and the values include that. These atoms have lost at least half of their shortest bonds to their own crystal, and are bonded to the other: 3 F of MnF₂ (from Mn to Zr)."]}, "run_times": ["structure search with the learned potential PET-MAD and D3 (180 atoms): 512 s on 16 vCPUs (AMD EPYC).", "r²SCAN+rVV10 potentials and edges of a bulk crystal in our DFT code, 2 runs (6 to 12 atoms): 5 to 6 s each on 16 vCPUs (AMD EPYC).", "HSE06 band edges of a bulk crystal in our DFT code, 2 runs (6 to 12 atoms): 9 to 20 s each on 16 vCPUs (AMD EPYC, Intel Xeon).", "r²SCAN+rVV10 relaxation of a slab in our DFT code, 4 runs (84 to 180 atoms): 137 to 3,317 s each on 16 vCPUs (Intel Xeon).", "r²SCAN+rVV10 single point of a slab in our DFT code, 3 runs (84 to 180 atoms): 57 to 639 s each on 16 vCPUs (Intel Xeon)."]}